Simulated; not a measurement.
{"formula": "Hf2RuGa3", "space_group": "P6_3/mmc", "property": "orbital make-up of the electronic states", "method": {"name": "r²SCAN, with Löwdin's projections of the states", "program": "our DFT code", "known_error": "In our tests on 61 crystals, our DFT code and VASP agreed within 0.05 eV on a centre and 1 point on a share nine times in ten, but another choice of orbitals often changes a share by 10 to 60% of itself, and typically moves a centre by 0.1 eV, or by 0.3 for an early metal's d and 0.7 for a metal's p."}, "notes": ["Our DFT code projects the states on free atoms' orbitals, made orthogonal by Löwdin's method, and our own script averages over energy, so counts and shares are approximate.", "A shell's centre is the mean energy of the middle 80% of its filled states, over all its element's atoms, and its marks are the means around their 10% and 90% points. Its count includes its share of the bonds, so a formally empty shell has one too.", "Energies are from the Fermi level, and states are counted down to −12 eV, or −17 for Hf 5d, Ga 4s and Ga 4p. A shell may have gaps between its marks, so its centre is a mean and needn't be a level. Weight in a distant band can pull a mark far out, and the centre too.", "Densities of states are of both spins, and are converged to about 5%, except beside narrow peaks and in dips. Those at the Fermi level are averaged over about 0.1 eV, so beside a steep edge they take in its tail.", "The rest of the states lies in shells that aren't named, such as most elements' outer s, or in no orbital, as between the atoms. Most metals' empty p shells aren't projected on, so their neighbours' counts and shares take in part of that weight.", "These states are calculated without spin–orbit coupling, which would split Hf 5d."], "caution": "The crystal's structure or ground state is in some doubt; see the notes after the results.", "values": {"filled_shells": {"Hf 5d": {"electrons_per_atom": 3.0, "centre_eV": -2.37, "lower_mark_eV": -6.3, "upper_mark_eV": -0.4}, "Ru 4d": {"electrons_per_atom": 7.3, "centre_eV": -2.78, "lower_mark_eV": -4.8, "upper_mark_eV": -1.3}, "Ga 4s": {"electrons_per_atom": 0.9, "centre_eV": -7.66, "lower_mark_eV": -10.6, "upper_mark_eV": -3.2}, "Ga 4p": {"electrons_per_atom": 2.3, "centre_eV": -4.09, "lower_mark_eV": -8.7, "upper_mark_eV": -1.2}}, "states_at_the_fermi_level_per_eV_per_atom": 0.59, "mean_states_per_eV_per_atom_in_ranges_from_the_fermi_level": {"−1.5 to 0 eV": 0.5, "−0.3 to 0 eV": 0.38, "0 to 0.3 eV": 0.85, "0 to 1.5 eV": 0.55}, "shares_at_the_fermi_level_percent": {"Hf 5d": 60, "Ru 4d": 23, "Ga 4p": 10, "Ga 4s": 1, "the rest": 5}, "states_at_the_fermi_level_per_eV_per_atom_of_its_element": {"Hf 5d": 1.06, "Ru 4d": 0.83, "Ga 4s": 0.015, "Ga 4p": 0.12}}, "structure": {"cell": {"a": 5.194, "c": 8.38}, "sites": [["Hf", "4f", "1/3", "2/3", 0.0566], ["Ru", "2a", 0, 0, 0], ["Ga", "6h", 0.8312, 0.6624, 0.25]], "relaxed_in": "r²SCAN", "starting_structure": "a guess, made by putting other elements into another crystal's structure, and relaxing or resizing it with learned potentials"}, "ground_state": {"method": "r²SCAN", "program": "our DFT code", "energy_above_hull_meV_per_atom": 25, "magnetic_order": "ferromagnetic", "kind_of_order_is_decided_in_this_method": false}, "notes_on_the_results": {"notes": ["Within 1.5 eV of the Fermi level the density of states, per eV and atom and averaged over about 0.1 eV, is highest (0.88) at +0.25 eV. It stays above half of that from −0.08 to +0.88 eV. Within 1.5 eV of the Fermi level it is lowest (0.31) at the upper end of that range.", "The remaining notes are on the crystal's structure and ground state.", "The magnetic order is undecided, since the lowest states are too close to rank with confidence. DFT often gives a metal weak moments that the real one lacks, so this one's may not be real."]}, "run_times": {"this_property": ["Our DFT code, r²SCAN single point with density of states (12 atoms, 320 k-points, 1,800-point k-mesh for the density of states, spin-polarised): 50 s on 16 vCPUs (AMD EPYC)."]}}